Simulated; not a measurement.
{"formula": "LaIn7", "space_group": "Fm-3m", "property": "Bader charges", "method": {"name": "r²SCAN, with Bader's analysis of the density", "program": "our DFT code", "known_error": "In our tests on over 100 crystals, our DFT code's and VASP's mean charges of an element differed by 0.01 e in the median, and by about 0.3 e at most, in perchlorates, where our DFT code's match a calculation with all the electrons."}, "notes": ["Sites are numbered by element in the order of the structure's list, and are given only where an element's atoms differ by 0.05 e or more.", "A Bader charge is not an oxidation state: in a salt it's usually smaller, and in an alloy it also counts how the atoms share the space.", "Our own script averages the atoms' charges, and gives any maximum of the density on a bond between two like atoms of a non-metal or metalloid to those atoms.", "Electrons between the atoms, as in an electride, count as an atom's unless the density has a maximum there."], "structure": {"cell": {"a": 9.539}, "sites": [["La", "4a", 0, 0, 0], ["In", "4b", 0.5, 0.5, 0.5], ["In", "24d", 0, 0.25, 0.25]], "relaxed_in": "r²SCAN", "starting_structure": "a guess, made by putting other elements into a known structure and scaling its cell"}, "values": {"mean_charges_e": {"La": 1.2, "In": -0.17}, "charges_of_unlike_sites_e": {"In1": 0.04, "In2": -0.21}, "mean_basin_volumes_Å3": {"La": 24.2, "In": 27.5}}, "ground_state": {"method": "r²SCAN", "program": "our DFT code", "energy_above_hull_meV_per_atom": 61, "magnetic_order": "none"}, "run_times": {"this_property": ["Our DFT code, r²SCAN single point with Bader charges (8 atoms, 432 k-points): 10 s on 4 vCPUs (AMD EPYC)."]}}